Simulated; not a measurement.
{"series": "Diffusion of Ti in place of Rh, with one Rh vacancy, along grain boundaries of RhAl (CsCl type)", "what_changes": "the boundary", "about": "These values are gathered from the members' own records, and the series may have further members that aren't given here. A pair of members is compared in the methods that have both. The methods disagree on it if two put it in opposite orders, each by more than any stated margin, and it's otherwise too close to tell if one is within that margin. Signs are counted likewise. A percentage is null where the mean size is within the margin. Agreement between methods doesn't show that they're right.", "quantities": [{"quantity": "migration barrier in the easiest direction, in eV", "methods_and_checks": ["r²SCAN forms and saddles in the DFT code, from a learned potential's search, with the other methods as single points on those structures, scaled to their own lattices. They're at 0 K, with one defect in a small periodic cell. Each migration barrier counts from the lowest state in its own cell, so a boundary that binds the mover can have a higher one than the crystal and still carry more. A migration barrier leaves out the cost of forming the defect. Antisites weren't sought beside a guest, while one of the host's own defects stands for any small group that was found with that atom less or more. Too few measurements could be compared to pass or fail our migration barriers in conducting compounds. The mean error of r²SCAN was 1.56 eV for 3 loosely measured activation energies of guests in films of TiN (205% of their size, with all of ours too high). Such measurements disagree widely, and a film may have open gaps between its grains."], "members": [{"member": "Σ3 (112)[1-10] symmetric tilt boundary", "note": "For Ti in place of Rh, with one Rh vacancy, at the boundary: in this narrow cell it can travel through its periodic image, by a closed row of displaced atoms or by leaving a part of itself behind, which is no lone defect's route. Such forms, and the hops whose proposed paths do so, were set aside. For Ti in place of Rh, with one Rh vacancy, at the boundary: its route along [1-10] passes a form with an atom on another element's site, and such routes weren't sought systematically.", "r²SCAN": 3.2, "PBEsol": 3.07, "RPBE": 2.75}, {"member": "Σ5 (310)[001] symmetric tilt boundary", "r²SCAN": 1.52, "PBEsol": 1.51, "RPBE": 1.32}, {"member": "Σ3 (111)[1-10] symmetric tilt boundary", "note": "For Ti in place of Rh, with one Rh vacancy, at the boundary: its route along [1-10] passes a form with an atom on another element's site, and such routes weren't sought systematically. For Ti in place of Rh, with one Rh vacancy, at the boundary: the final single point at its highest point along [1-10] is magnetic, which lowers it by 0.05 eV in r²SCAN, and it wasn't relaxed in that state.", "r²SCAN": 2.39, "PBEsol": 2.41, "RPBE": 2.12}], "agreement": {"margin": 0.05, "all methods": {"on_each_member's_sign": {"agree": 3, "disagree": 0}, "on_each_pair's_order": {"agree": 3, "disagree": 0}}, "PBEsol against r²SCAN": {"on_each_member's_sign": {"agree": 3, "disagree": 0}, "on_each_pair's_order": {"agree": 3, "disagree": 0}, "mean_difference": -0.04, "mean_absolute_difference_as_percent_of_the_mean_size": 2.3, "mean_absolute_difference_in_changes_between_members_as_percent_of_their_mean_size": 8.9}, "RPBE against r²SCAN": {"on_each_member's_sign": {"agree": 3, "disagree": 0}, "on_each_pair's_order": {"agree": 3, "disagree": 0}, "mean_difference": -0.307, "mean_absolute_difference_as_percent_of_the_mean_size": 12.9, "mean_absolute_difference_in_changes_between_members_as_percent_of_their_mean_size": 14.9}}}, {"quantity": "segregation energy of the lowest state, in eV (negative where it's bound)", "methods_and_checks": ["r²SCAN forms and saddles in the DFT code, from a learned potential's search, with the other methods as single points on those structures, scaled to their own lattices. They're at 0 K, with one defect in a small periodic cell. Each migration barrier counts from the lowest state in its own cell, so a boundary that binds the mover can have a higher one than the crystal and still carry more. A migration barrier leaves out the cost of forming the defect. Antisites weren't sought beside a guest, while one of the host's own defects stands for any small group that was found with that atom less or more. Too few measurements could be compared to pass or fail our migration barriers in conducting compounds. The mean error of r²SCAN was 1.56 eV for 3 loosely measured activation energies of guests in films of TiN (205% of their size, with all of ours too high). Such measurements disagree widely, and a film may have open gaps between its grains. The perfect crystal's energy, from which a segregation energy counts, is corrected to a cell of 432 sites, by r²SCAN's change there, in every method. "], "members": [{"member": "Σ3 (112)[1-10] symmetric tilt boundary", "note": "For Ti in place of Rh, with one Rh vacancy, at the boundary: in this narrow cell it can travel through its periodic image, by a closed row of displaced atoms or by leaving a part of itself behind, which is no lone defect's route. Such forms, and the hops whose proposed paths do so, were set aside. For Ti in place of Rh, with one Rh vacancy, at the boundary: its route along [1-10] passes a form with an atom on another element's site, and such routes weren't sought systematically. For Ti in place of Rh, with one Rh vacancy, in the perfect crystal: the final single point at its lowest form is magnetic, which lowers it by 0.10 eV in r²SCAN, and it wasn't relaxed in that state. For Ti in place of Rh, with one Rh vacancy, in the perfect crystal: the final single point at its highest point in any direction is magnetic, which lowers it by 0.23 eV in r²SCAN and 0.07 eV in RPBE, and it wasn't relaxed in that state.", "r²SCAN": -0.83, "PBEsol": -0.77, "RPBE": -0.69}, {"member": "Σ5 (310)[001] symmetric tilt boundary", "note": "For Ti in place of Rh, with one Rh vacancy, in the perfect crystal: the final single point at its lowest form is magnetic, which lowers it by 0.10 eV in r²SCAN, and it wasn't relaxed in that state. For Ti in place of Rh, with one Rh vacancy, in the perfect crystal: the final single point at its highest point in any direction is magnetic, which lowers it by 0.23 eV in r²SCAN and 0.07 eV in RPBE, and it wasn't relaxed in that state.", "r²SCAN": -1.52, "PBEsol": -1.58, "RPBE": -1.39}, {"member": "Σ3 (111)[1-10] symmetric tilt boundary", "note": "For Ti in place of Rh, with one Rh vacancy, at the boundary: its route along [1-10] passes a form with an atom on another element's site, and such routes weren't sought systematically. For Ti in place of Rh, with one Rh vacancy, at the boundary: the final single point at its highest point along [1-10] is magnetic, which lowers it by 0.05 eV in r²SCAN, and it wasn't relaxed in that state. For Ti in place of Rh, with one Rh vacancy, in the perfect crystal: the final single point at its lowest form is magnetic, which lowers it by 0.10 eV in r²SCAN, and it wasn't relaxed in that state. For Ti in place of Rh, with one Rh vacancy, in the perfect crystal: the final single point at its highest point in any direction is magnetic, which lowers it by 0.23 eV in r²SCAN and 0.07 eV in RPBE, and it wasn't relaxed in that state.", "r²SCAN": -1.62, "PBEsol": -1.72, "RPBE": -1.44}], "agreement": {"margin": 0.05, "all methods": {"on_each_member's_sign": {"agree": 3, "disagree": 0}, "on_each_pair's_order": {"agree": 2, "disagree": 0, "too_close_to_tell": 1}}, "PBEsol against r²SCAN": {"on_each_member's_sign": {"agree": 3, "disagree": 0}, "on_each_pair's_order": {"agree": 3, "disagree": 0}, "mean_difference": -0.0333, "mean_absolute_difference_as_percent_of_the_mean_size": 5.5, "mean_absolute_difference_in_changes_between_members_as_percent_of_their_mean_size": 20.3}, "RPBE against r²SCAN": {"on_each_member's_sign": {"agree": 3, "disagree": 0}, "on_each_pair's_order": {"agree": 2, "disagree": 0, "too_close_to_tell": 1}, "mean_difference": 0.15, "mean_absolute_difference_as_percent_of_the_mean_size": 11.3, "mean_absolute_difference_in_changes_between_members_as_percent_of_their_mean_size": 6.3}}}, {"quantity": "migration barrier in the easiest direction less the perfect crystal's, in eV", "methods_and_checks": ["r²SCAN forms and saddles in the DFT code, from a learned potential's search, with the other methods as single points on those structures, scaled to their own lattices. They're at 0 K, with one defect in a small periodic cell. Each migration barrier counts from the lowest state in its own cell, so a boundary that binds the mover can have a higher one than the crystal and still carry more. A migration barrier leaves out the cost of forming the defect. Antisites weren't sought beside a guest, while one of the host's own defects stands for any small group that was found with that atom less or more. Too few measurements could be compared to pass or fail our migration barriers in conducting compounds. The mean error of r²SCAN was 1.56 eV for 3 loosely measured activation energies of guests in films of TiN (205% of their size, with all of ours too high). Such measurements disagree widely, and a film may have open gaps between its grains."], "members": [{"member": "Σ3 (112)[1-10] symmetric tilt boundary", "note": "For Ti in place of Rh, with one Rh vacancy, at the boundary: in this narrow cell it can travel through its periodic image, by a closed row of displaced atoms or by leaving a part of itself behind, which is no lone defect's route. Such forms, and the hops whose proposed paths do so, were set aside. For Ti in place of Rh, with one Rh vacancy, at the boundary: its route along [1-10] passes a form with an atom on another element's site, and such routes weren't sought systematically. For Ti in place of Rh, with one Rh vacancy, in the perfect crystal: the final single point at its lowest form is magnetic, which lowers it by 0.10 eV in r²SCAN, and it wasn't relaxed in that state. For Ti in place of Rh, with one Rh vacancy, in the perfect crystal: the final single point at its highest point in any direction is magnetic, which lowers it by 0.23 eV in r²SCAN and 0.07 eV in RPBE, and it wasn't relaxed in that state.", "r²SCAN": -0.61, "PBEsol": -0.73, "RPBE": -0.66}, {"member": "Σ5 (310)[001] symmetric tilt boundary", "note": "For Ti in place of Rh, with one Rh vacancy, in the perfect crystal: the final single point at its lowest form is magnetic, which lowers it by 0.10 eV in r²SCAN, and it wasn't relaxed in that state. For Ti in place of Rh, with one Rh vacancy, in the perfect crystal: the final single point at its highest point in any direction is magnetic, which lowers it by 0.23 eV in r²SCAN and 0.07 eV in RPBE, and it wasn't relaxed in that state.", "r²SCAN": -2.29, "PBEsol": -2.29, "RPBE": -2.09}, {"member": "Σ3 (111)[1-10] symmetric tilt boundary", "note": "For Ti in place of Rh, with one Rh vacancy, at the boundary: its route along [1-10] passes a form with an atom on another element's site, and such routes weren't sought systematically. For Ti in place of Rh, with one Rh vacancy, at the boundary: the final single point at its highest point along [1-10] is magnetic, which lowers it by 0.05 eV in r²SCAN, and it wasn't relaxed in that state. For Ti in place of Rh, with one Rh vacancy, in the perfect crystal: the final single point at its lowest form is magnetic, which lowers it by 0.10 eV in r²SCAN, and it wasn't relaxed in that state. For Ti in place of Rh, with one Rh vacancy, in the perfect crystal: the final single point at its highest point in any direction is magnetic, which lowers it by 0.23 eV in r²SCAN and 0.07 eV in RPBE, and it wasn't relaxed in that state.", "r²SCAN": -1.42, "PBEsol": -1.4, "RPBE": -1.29}], "agreement": {"margin": 0.05, "all methods": {"on_each_member's_sign": {"agree": 3, "disagree": 0}, "on_each_pair's_order": {"agree": 3, "disagree": 0}}, "PBEsol against r²SCAN": {"on_each_member's_sign": {"agree": 3, "disagree": 0}, "on_each_pair's_order": {"agree": 3, "disagree": 0}, "mean_difference": -0.0333, "mean_absolute_difference_as_percent_of_the_mean_size": 3.2, "mean_absolute_difference_in_changes_between_members_as_percent_of_their_mean_size": 8.3}, "RPBE against r²SCAN": {"on_each_member's_sign": {"agree": 3, "disagree": 0}, "on_each_pair's_order": {"agree": 3, "disagree": 0}, "mean_difference": 0.0933, "mean_absolute_difference_as_percent_of_the_mean_size": 8.8, "mean_absolute_difference_in_changes_between_members_as_percent_of_their_mean_size": 14.9}}}, {"quantity": "activation energy of that mover's dilute flux in the easiest direction less the perfect crystal's, in eV (with the segregation energy counted)", "methods_and_checks": ["r²SCAN forms and saddles in the DFT code, from a learned potential's search, with the other methods as single points on those structures, scaled to their own lattices. They're at 0 K, with one defect in a small periodic cell. Each migration barrier counts from the lowest state in its own cell, so a boundary that binds the mover can have a higher one than the crystal and still carry more. A migration barrier leaves out the cost of forming the defect. Antisites weren't sought beside a guest, while one of the host's own defects stands for any small group that was found with that atom less or more. Too few measurements could be compared to pass or fail our migration barriers in conducting compounds. The mean error of r²SCAN was 1.56 eV for 3 loosely measured activation energies of guests in films of TiN (205% of their size, with all of ours too high). Such measurements disagree widely, and a film may have open gaps between its grains. The perfect crystal's energy, from which a segregation energy counts, is corrected to a cell of 432 sites, by r²SCAN's change there, in every method. "], "members": [{"member": "Σ3 (112)[1-10] symmetric tilt boundary", "note": "For Ti in place of Rh, with one Rh vacancy, at the boundary: in this narrow cell it can travel through its periodic image, by a closed row of displaced atoms or by leaving a part of itself behind, which is no lone defect's route. Such forms, and the hops whose proposed paths do so, were set aside. For Ti in place of Rh, with one Rh vacancy, at the boundary: its route along [1-10] passes a form with an atom on another element's site, and such routes weren't sought systematically. For Ti in place of Rh, with one Rh vacancy, in the perfect crystal: the final single point at its lowest form is magnetic, which lowers it by 0.10 eV in r²SCAN, and it wasn't relaxed in that state. For Ti in place of Rh, with one Rh vacancy, in the perfect crystal: the final single point at its highest point in any direction is magnetic, which lowers it by 0.23 eV in r²SCAN and 0.07 eV in RPBE, and it wasn't relaxed in that state.", "r²SCAN": -1.44, "PBEsol": -1.51, "RPBE": -1.34}, {"member": "Σ5 (310)[001] symmetric tilt boundary", "note": "For Ti in place of Rh, with one Rh vacancy, in the perfect crystal: the final single point at its lowest form is magnetic, which lowers it by 0.10 eV in r²SCAN, and it wasn't relaxed in that state. For Ti in place of Rh, with one Rh vacancy, in the perfect crystal: the final single point at its highest point in any direction is magnetic, which lowers it by 0.23 eV in r²SCAN and 0.07 eV in RPBE, and it wasn't relaxed in that state.", "r²SCAN": -3.82, "PBEsol": -3.87, "RPBE": -3.49}, {"member": "Σ3 (111)[1-10] symmetric tilt boundary", "note": "For Ti in place of Rh, with one Rh vacancy, at the boundary: its route along [1-10] passes a form with an atom on another element's site, and such routes weren't sought systematically. For Ti in place of Rh, with one Rh vacancy, at the boundary: the final single point at its highest point along [1-10] is magnetic, which lowers it by 0.05 eV in r²SCAN, and it wasn't relaxed in that state. For Ti in place of Rh, with one Rh vacancy, in the perfect crystal: the final single point at its lowest form is magnetic, which lowers it by 0.10 eV in r²SCAN, and it wasn't relaxed in that state. For Ti in place of Rh, with one Rh vacancy, in the perfect crystal: the final single point at its highest point in any direction is magnetic, which lowers it by 0.23 eV in r²SCAN and 0.07 eV in RPBE, and it wasn't relaxed in that state.", "r²SCAN": -3.04, "PBEsol": -3.12, "RPBE": -2.73}], "agreement": {"margin": 0.05, "all methods": {"on_each_member's_sign": {"agree": 3, "disagree": 0}, "on_each_pair's_order": {"agree": 3, "disagree": 0}}, "PBEsol against r²SCAN": {"on_each_member's_sign": {"agree": 3, "disagree": 0}, "on_each_pair's_order": {"agree": 3, "disagree": 0}, "mean_difference": -0.0667, "mean_absolute_difference_as_percent_of_the_mean_size": 2.4, "mean_absolute_difference_in_changes_between_members_as_percent_of_their_mean_size": 1.3}, "RPBE against r²SCAN": {"on_each_member's_sign": {"agree": 3, "disagree": 0}, "on_each_pair's_order": {"agree": 3, "disagree": 0}, "mean_difference": 0.247, "mean_absolute_difference_as_percent_of_the_mean_size": 8.9, "mean_absolute_difference_in_changes_between_members_as_percent_of_their_mean_size": 9.7}}}]}